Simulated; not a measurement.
{"formula": "Ra2Ag3CuSn2S8", "space_group": "P1", "property": "orbital make-up of the electronic states", "method": {"name": "r²SCAN+rVV10, with Löwdin's projections of the states", "program": "our DFT code", "known_error": "In our tests on 61 crystals, our DFT code and VASP agreed within 0.05 eV on a centre and 1 point on a share nine times in ten, but another choice of orbitals often changes a share by 10 to 60% of itself, and typically moves a centre by 0.1 eV, or by 0.3 for an early metal's d and 0.7 for a metal's p."}, "notes": ["Our DFT code projects the states on free atoms' orbitals, made orthogonal by Löwdin's method, and our own script averages over energy, so counts and shares are approximate.", "A shell's centre is the mean energy of the middle 80% of its filled states, over all its element's atoms, and its marks are the means around their 10% and 90% points. Its count includes its share of the bonds, so a formally empty shell has one too.", "Energies are from the valence-band top, and states are counted down to −12 eV, or −17 for Sn 5s, Sn 5p and S 3p. A shell may have gaps between its marks, so its centre is a mean and needn't be a level. Weight in a distant band can pull a mark far out, and the centre too.", "The shares of the highest filled and the lowest empty state are means over any states that are degenerate with them. Those within 0.3 eV can differ, since a flatter band nearby can outweigh that state.", "The empty d shell of Ra is projected on for the shares, and not for the counts.", "The d shell of Ra is wide enough to take in part of the neighbours' states, so its weight in the filled states can be too high.", "These states are calculated without spin–orbit coupling, which would split Sn 5p.", "The remaining notes are on the crystal's structure and ground state.", "Nearly all the compounds of Ra from which the hull is built are copies of like elements' compounds, so a missing competing phase is likelier than usual.", "r²SCAN+rVV10 puts Cu's and Ag's filled d levels too high, so such a compound's gap is typically 0.6 to 1.1 eV too narrow, and can close."], "caution": "Some of these results are doubtful; see the notes after them.", "values": {"filled_shells": {"Ag 4d": {"electrons_per_atom": 9.8, "centre_eV": -3.98, "lower_mark_eV": -5.2, "upper_mark_eV": -2.4}, "Cu 3d": {"electrons_per_atom": 9.7, "centre_eV": -1.96, "lower_mark_eV": -3.6, "upper_mark_eV": -1.1}, "Sn 5s": {"electrons_per_atom": 1.2, "centre_eV": -9.4, "lower_mark_eV": -14.4, "upper_mark_eV": -6.3}, "Sn 5p": {"electrons_per_atom": 2.0, "centre_eV": null, "lower_mark_eV": null, "upper_mark_eV": -2.9}, "S 3p": {"electrons_per_atom": 4.9, "centre_eV": -3.37, "lower_mark_eV": -5.9, "upper_mark_eV": -1.5}}, "shares_within_0.3_eV_of_the_valence_band_top_percent": {"S 3p": 53, "Ag 4d": 19, "Cu 3d": 18, "Sn 5p": 1, "Ra 6d": 1, "the rest": 9}, "shares_within_0.3_eV_of_the_conduction_band_bottom_percent": {"S 3p": 26, "Sn 5s": 16, "Ra 6d": 6, "Ag 4d": 3, "Cu 3d": 1, "the rest": 47}, "shares_of_the_highest_filled_state_percent": {"S 3p": 56, "Ag 4d": 20, "Cu 3d": 15, "the rest": 7}, "shares_of_the_lowest_empty_state_percent": {"S 3p": 20, "Sn 5s": 14, "Ra 6d": 7, "Ag 4d": 3, "Cu 3d": 2, "the rest": 54}}, "structure": {"cell": {"a": 6.421, "b": 6.503, "c": 10.654, "alpha": 79.49, "beta": 80.54, "gamma": 69.17}, "sites": [["Ag", "1a", 0, 0, 0], ["Ag", "1a", 0.1862, 0.1773, 0.181], ["Ag", "1a", 0.5049, 0.4955, 0.5007], ["Ra", "1a", 0.0953, 0.067, 0.5939], ["Ra", "1a", 0.5938, 0.5837, 0.0889], ["Cu", "1a", 0.745, 0.6373, 0.6677], ["Sn", "1a", 0.3409, 0.3394, 0.8374], ["Sn", "1a", 0.8463, 0.8204, 0.3433], ["S", "1a", 0.1349, 0.5117, 0.0224], ["S", "1a", 0.1594, 0.5329, 0.6483], ["S", "1a", 0.2224, 0.8259, 0.3224], ["S", "1a", 0.3494, 0.9632, 0.8595], ["S", "1a", 0.6438, 0.9577, 0.5396], ["S", "1a", 0.6694, 0.0394, 0.157], ["S", "1a", 0.716, 0.3558, 0.8109], ["S", "1a", 0.8533, 0.4434, 0.3571]], "relaxed_in": "r²SCAN+rVV10", "starting_structure": "a guess, made by putting other elements into another crystal's structure, with its cell estimated from like compounds, by learned potentials and a fit to DFT's volumes"}, "ground_state": {"method": "r²SCAN+rVV10", "program": "our DFT code", "energy_above_hull_meV_per_atom": 13, "magnetic_order": "none"}, "notes_on_the_results": {"notes": ["Part of Sn 5p lies far down, among the s bands, which pull its lower mark down to −13.5 eV, and can pull its centre too, which comes out at −6.89 eV, so neither is given as a value.", "The rest of the states lies in shells that aren't named, such as most elements' outer s, or in no orbital, as between the atoms. At the conduction-band bottom it is so large that the named shells are a poor description. Most metals' empty p shells aren't projected on, so their neighbours' counts and shares take in part of that weight."]}, "run_times": {"this_property": ["Our DFT code, r²SCAN+rVV10 single point with density of states, 2 runs (16 atoms, 75 k-points, 540-point k-mesh for the density of states): 3.7 to 5.7 min each on 16 vCPUs (Intel Xeon).", "Of these, the runs added for the analysis of the shells (methods run: r²SCAN+rVV10) used 59 vCPU-minutes.", "Of these, the runs added for the analysis of the band edges (methods run: r²SCAN+rVV10) used 91 vCPU-minutes.", "A calculation may also rest on runs that weren't added for it."]}}